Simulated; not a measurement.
{"material": "I4/m Ga₂Te₅(101) on I-42d MgGeAs₂(110)", "family": "junctions of semiconductors and insulators", "design": {"substrate": "MgGeAs2", "film": "Ga2Te5", "fit": 1}, "method": "One abrupt interface between two stoichiometric slabs in vacuum, at 0 K, with the film strained to the substrate. Indices are on the axes of each space group's standard setting. Each crystal was relaxed beforehand in r²SCAN+rVV10 in VASP. The learned potential PET-MAD ranked its faces and endings, and with D3 chose the arrangement, and but for magnetic metals and some other magnets set the film's thinning and inner displacements and each slab's far face, which DFT holds as they are. r²SCAN+rVV10 in our DFT code (PAW, 480 eV, dipole correction) relaxed up to 6 Å on each side of the interface, and the same atoms of each slab alone, for up to three pairs of endings. The values are those of the pair with the highest work of separation less the cost of its two cuts, which is the potential's less what the bare slabs gain in DFT. Band edges are those of the unstrained bulk crystals in HSE06, plus any spin–orbit shift from r²SCAN in VASP, lined up by the atoms' potentials in each slab's middle, and followed to the interface along any field there.", "check_against_measurements": {"summary": "The valence offsets were compared with published measurements on 103 pairs, whatever face was measured, and the conduction offsets on 40, many of them derived from measured gaps. They were 0.91 and 0.93 eV off (root mean square). Half of the valence offsets were within 0.38 eV, but 19 missed by over 1 eV, and the worst by 3.9 eV. Sorted afterwards, those with a face that is said to be made neutral by a partly filled plane, or with a warning of a field, did no better than predicting no change, and those with a gap of over 6 eV were about 1.2 eV off. The work and the dipole are unchecked. About a fifth of the library was added after this comparison: most of its magnets, ordered alloys and semimetals, every crystal of over 24 atoms, and those with Pr, Nd or a noble gas.", "properties": {"valence offset": {"bar": "missed, with a mean error in a change of 0.92 eV, against a bar of 0.35 and 1.76 for predicting no change", "least_change_taken_as_resolved": "0.95 eV"}, "conduction offset": {"bar": "missed, with a mean error in a change of 0.70 eV, against a bar of 0.35 and 1.42 for predicting no change", "least_change_taken_as_resolved": "0.95 eV"}}}, "known_limit": "Our DFT code often warns that a k-mesh, which is shifted off Γ, lacks the crystal's symmetry. For 107 bulk crystals with that warning, the HSE06 gaps were within 0.1 eV of VASP's. Its effect on the slabs is untested.", "warnings": ["Nothing tests how far the two crystals would react in time, or whether this interface could be grown. Other faces, endings or oxygen contents can give very different values."], "caution": "Some of these results are doubtful; see the notes after them.", "substrate": {"formula": "MgGeAs2", "space_group": "I-42d", "lattice_lengths_A": [5.944, 5.944, 11.071], "face": "(110)", "cells_in_the_ending": 1, "outer_planes_before_relaxing": "MgGeAs₂, MgGeAs₂ at 2.2 Å", "on_the_relaxed_bare_face": "each element's outermost atom lies at a depth of 0.0 Å for As, 0.8 Å for Mg and 0.9 Å for Ge", "hse06_gap_eV": 1.51, "r2scan_rvv10_gap_without_spin_orbit_coupling_eV": 1.25, "spin_orbit_coupling_included": true, "bare_ionisation_energy_eV": 5.35, "bare_electron_affinity_eV": 3.84}, "film": {"formula": "Ga2Te5", "space_group": "I4/m", "lattice_lengths_A": [8.016, 8.016, 6.861], "face": "(101)", "cells_in_the_ending": 1, "outer_planes_before_relaxing": "Te, Ga at 0.4 Å, Te at 0.8 Å, Te at 1.7 Å", "on_the_relaxed_bare_face": "each element's outermost atom lies at a depth of 0.0 Å for Te and 1.6 Å for Ga", "note": "The lattice lengths are the unstrained crystal's, and the bare levels the strained film's.", "hse06_gap_eV": 1.5, "r2scan_rvv10_gap_without_spin_orbit_coupling_eV": 1.18, "spin_orbit_coupling_included": true, "bare_ionisation_energy_eV": 5.48, "bare_electron_affinity_eV": 3.98}, "fit": "1 cell of Ga₂Te₅(101) on 1 of MgGeAs₂(110), with [1-1-1] along [1-11], in 46.5 Å² and 79 atoms; the film is strained by +4.9% and +4.9% in the plane and −2.3% along its normal", "values": {"valence_offset_eV": -0.32, "conduction_offset_eV": -0.34, "work_of_separation_J_per_m2": 0.86, "shortest_distance_across_A": 2.41, "interface_dipole_eV": -0.2, "alignment": "staggered (type II), with the lower conduction edge in Ga₂Te₅ and the higher valence edge in MgGeAs₂"}, "standard_errors": {}, "definitions": {"valence_offset_eV": "The film's valence edge less the substrate's.", "conduction_offset_eV": "The film's conduction edge less the substrate's.", "work_of_separation_J_per_m2": "The energy to part the interface into two relaxed slabs, with the film still strained.", "shortest_distance_across_A": "The shortest distance between an atom of the substrate and one of the film.", "interface_dipole_eV": "How far joining raises the film's levels against the substrate's, from where a common vacuum level puts them."}, "search": ["the learned potential PET-MAD, with D3's dispersion, relaxed 32 placings, and has a work of separation of 0.86 J/m² for this one", "MgGeAs₂ ends, before relaxing and in one cell of its face, in MgGeAs₂, MgGeAs₂ at 2.2 Å", "Ga₂Te₅ ends, before relaxing and in one cell of its face, in Te, Ga at 0.4 Å, Te at 0.8 Å, Te at 1.7 Å"], "other_endings": [], "bonding": "shortest distance across 2.41 Å (Ga–As, the film's atom first); contacts within 1.17 times their covalent radii and 0.7 Å of both atoms' shortest: Ga–As 2.1 per nm² at 2.41 Å, Te–Ge 2.1 per nm² at 2.68 Å, Te–Mg 2.1 per nm² at 3.06 Å", "structure": {"cell_A": [[6.95, 0.0, 0.0], [-1.867, 6.695, 0.0], [0.0, 0.0, 60.48]], "symbols": "As Mg Ge As As Mg Ge As As Mg Ge As As Mg Ge As As Mg Ge As As Mg Ge As As Mg Ge As As Mg Ge As As Mg Ge As As Mg Ge As As Mg Ge As Te Ga Te Te Te Ga Te Te Ga Te Te Te Ga Te Te Ga Te Te Te Ga Te Te Ga Te Te Te Ga Te Te Ga Te Te Te Ga Te", "substrate_atoms": 44, "positions_from_the_learned_potential_A": [[2.47, 0.64, 6.51], [2.82, 3.09, 7.29], [-1.38, 6.54, 7.38], [5.22, 4.19, 6.88], [5.89, 0.88, 8.89], [3.42, 0.01, 8.91], [-0.91, 3.31, 9.01], [1.39, 4.11, 9.17], [4.88, 4.09, 11.03], [5.07, 6.69, 11.14], [2.56, 3.35, 11.15], [2.45, 0.91, 11.21], [1.5, 4.27, 13.14], [-0.93, 3.35, 13.24], [1.61, 6.7, 13.24], [5.79, 0.75, 13.34], [2.31, 0.75, 15.24], [2.54, 3.35, 15.34], [-1.87, 6.7, 15.34], [4.98, 4.27, 15.45], [5.91, 0.92, 17.34], [1.61, 6.7, 17.44], [-0.93, 3.35, 17.44], [1.38, 4.1, 17.55], [4.85, 4.1, 19.44], [-1.87, 6.7, 19.54], [2.54, 3.35, 19.54], [2.44, 0.92, 19.65], [1.5, 4.27, 21.54], [-0.93, 3.35, 21.65], [1.61, 6.7, 21.65], [5.79, 0.75, 21.75], [2.31, 0.74, 23.66], [2.55, 3.33, 23.72], [5.07, 6.69, 23.77], [4.97, 4.26, 23.82], [5.95, 0.92, 25.8], [3.51, 0.02, 25.89], [6.0, 3.37, 25.83], [1.35, 4.15, 25.86], [4.94, 3.95, 27.92], [5.0, 6.63, 28.12], [2.62, 3.21, 27.65], [2.39, 0.84, 28.09], [1.48, 6.29, 53.97], [2.09, 1.14, 52.37], [-0.32, 2.07, 52.94], [3.67, 6.1, 52.26], [3.08, 3.16, 51.04], [0.47, 3.44, 50.76], [-0.44, 5.88, 50.45], [-0.51, 2.47, 48.5], [5.53, 4.96, 48.15], [2.88, 5.17, 47.8], [2.07, 2.33, 46.88], [-0.6, 6.19, 45.94], [3.7, 6.41, 45.6], [4.66, 2.21, 45.24], [2.72, 5.3, 43.41], [3.67, 1.1, 43.06], [1.02, 1.31, 42.71], [5.3, 5.16, 41.79], [4.49, 2.33, 40.85], [1.84, 2.55, 40.51], [0.93, 5.04, 40.15], [0.85, 1.43, 38.32], [-0.06, 3.93, 37.97], [4.24, 4.14, 37.62], [3.43, 1.29, 36.69], [0.76, 5.16, 35.76], [5.06, 5.38, 35.42], [6.02, 1.18, 35.06], [4.14, 4.27, 33.24], [5.13, 0.03, 32.83], [2.46, 0.26, 32.49], [-0.2, 4.28, 31.57], [5.88, 1.31, 30.6], [3.23, 1.47, 30.26], [2.4, 4.06, 30.17]], "relaxed_positions_A": [[2.47, 0.64, 6.51], [2.82, 3.09, 7.29], [-1.38, 6.54, 7.38], [5.22, 4.19, 6.88], [5.89, 0.88, 8.89], [3.42, 0.01, 8.91], [-0.91, 3.31, 9.01], [1.39, 4.11, 9.17], [4.88, 4.09, 11.03], [5.07, 6.69, 11.14], [2.56, 3.35, 11.15], [2.45, 0.91, 11.21], [1.5, 4.27, 13.14], [-0.93, 3.35, 13.24], [1.61, 6.7, 13.24], [5.79, 0.75, 13.34], [2.31, 0.75, 15.24], [2.54, 3.35, 15.34], [-1.87, 6.7, 15.34], [4.98, 4.27, 15.45], [5.91, 0.92, 17.34], [1.61, 6.7, 17.44], [-0.93, 3.35, 17.44], [1.38, 4.1, 17.55], [4.85, 4.1, 19.44], [-1.87, 6.7, 19.54], [2.54, 3.35, 19.54], [2.44, 0.92, 19.65], [1.5, 4.27, 21.54], [-0.93, 3.35, 21.65], [1.61, 6.7, 21.65], [5.79, 0.75, 21.75], [2.31, 0.74, 23.66], [2.55, 3.33, 23.71], [5.07, 6.68, 23.76], [4.97, 4.26, 23.83], [5.96, 0.92, 25.8], [3.52, 0.02, 25.87], [5.99, 3.36, 25.84], [1.33, 4.15, 25.85], [4.93, 3.93, 27.94], [5.01, 6.62, 28.08], [2.61, 3.21, 27.63], [2.39, 0.84, 28.09], [1.47, 6.3, 53.98], [2.09, 1.15, 52.39], [-0.32, 2.08, 52.96], [3.67, 6.11, 52.28], [3.07, 3.17, 51.05], [0.47, 3.45, 50.77], [-0.45, 5.89, 50.46], [-0.51, 2.48, 48.52], [5.53, 4.97, 48.16], [2.88, 5.18, 47.81], [2.07, 2.34, 46.89], [-0.61, 6.2, 45.96], [3.7, 6.42, 45.62], [4.65, 2.22, 45.26], [2.71, 5.31, 43.42], [3.67, 1.11, 43.07], [1.02, 1.32, 42.72], [5.29, 5.17, 41.8], [4.48, 2.34, 40.87], [1.83, 2.56, 40.53], [0.93, 5.05, 40.17], [0.85, 1.44, 38.33], [-0.06, 3.94, 37.98], [4.24, 4.15, 37.63], [3.43, 1.3, 36.71], [0.76, 5.17, 35.78], [5.06, 5.39, 35.43], [6.01, 1.19, 35.08], [4.14, 4.28, 33.25], [5.14, 0.03, 32.83], [2.47, 0.25, 32.5], [-0.16, 4.27, 31.57], [5.87, 1.33, 30.61], [3.23, 1.48, 30.26], [2.4, 4.07, 30.16]], "largest_force_eV_per_A": 0.026}, "notes_on_the_results": {"warnings": ["Alone, the slab of Ga₂Te₅ has rearranged, moving an atom of Ga by 1.3 Å. Its bare levels are that slab's, and the work is measured against it."]}, "run_times": ["structure search with the learned potential PET-MAD and D3 (79 atoms): 123 s on 16 vCPUs (Intel Xeon).", "r²SCAN+rVV10 potentials and edges of a bulk crystal in our DFT code, 2 runs (7 to 8 atoms): 6 to 7 s each on 16 vCPUs (AMD EPYC, Intel Xeon).", "HSE06 band edges of a bulk crystal in our DFT code, 2 runs (7 to 8 atoms): 8 to 21 s each on 16 vCPUs (AMD EPYC).", "r²SCAN+rVV10 relaxation of a slab in our DFT code, 3 runs (35 to 79 atoms): 77 to 439 s each on 16 vCPUs (Intel Xeon).", "r²SCAN+rVV10 single point of a slab in our DFT code, 3 runs (35 to 79 atoms): 39 to 123 s each on 16 vCPUs (Intel Xeon)."]}